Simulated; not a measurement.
{"material": "Fd-3m PrPt₂(110) on Fm-3m PbSe(110)", "family": "metals on semiconductors and insulators", "design": {"substrate": "PbSe", "film": "PrPt2", "fit": 1}, "method": "One abrupt interface between two stoichiometric slabs in vacuum, at 0 K, with the film strained to the substrate. Indices are on the axes of each space group's standard setting. Each crystal was relaxed beforehand in r²SCAN+rVV10 in VASP. The learned potential PET-MAD ranked its faces and endings, and with D3 chose the arrangement, and but for magnetic metals and some other magnets set the film's thinning and inner displacements and each slab's far face, which DFT holds as they are. r²SCAN+rVV10 in our DFT code (PAW, 480 eV, dipole correction) relaxed up to 6 Å on each side of the interface, and the same atoms of each slab alone, for up to three pairs of endings. The values are those of the pair with the highest work of separation less the cost of its two cuts, which is the potential's less what the bare slabs gain in DFT. Band edges are those of the unstrained bulk crystals in HSE06, plus any spin–orbit shift, lined up by the atoms' potentials in each slab's middle, and followed to the interface along any field there. The spin–orbit shifts of PbSe are HSE06's own, on that build. They're how far the whole zone's edges move, against the mean potential, when the coupling is turned on.", "check_against_measurements": {"summary": "The barriers were compared with published measurements on 249 pairs, whatever face was measured and with a pair's two barriers related by its measured gap, and were 0.45 eV off for electrons and 0.53 for holes (root mean square), with the largest misses on wide gaps. Their differences between two substrates under one metal beat predicting none, though for electrons only narrowly without the gaps of over 5 eV, but those between two metals on one substrate didn't: they were 0.44 eV off against 0.38, though 70% of those measured at 0.2 eV or more had the right sign. The works were compared with those of 62 pairs, mostly from liquid drops on ceramics or glass and then raised by 28% (the median by which the solid metals' calculated surface energies exceed their liquids' measured surface tensions), and were 0.76 J/m² too high on average, most of all on nitrides, SiC and diamond, and their differences were worse than predicting none (1.04 against 0.54 J/m²). The dipole is unchecked. Where two metals' barriers were calculated to differ by 0.65 eV or more, the measured difference was typically a third of that, so a ranking of metals is the calculation's, and may not hold in real contacts. The 25 electron barriers that were calculated at 0.6 eV or less, with 1.5 eV or more for holes, were 0.5 eV too low on average. About a fifth of the library was added after this comparison: most of its magnets, ordered alloys and semimetals, every crystal of over 24 atoms, and those with Pr, Nd or a noble gas. Eleven electron barriers with those metals, seven of them Cr's, were then 0.77 eV off, or 0.43 without Cr on BN, which was 2.2 eV too low. Three more were stopped unfinished.", "properties": {"electron barrier": {"bar": "missed, with an error in a change of substrate of 0.63 eV, against a bar of 0.40 and 1.31 for predicting no change", "least_change_taken_as_resolved": "0.65 eV"}, "hole barrier": {"bar": "missed, with an error in a change of substrate of 0.80 eV, against a bar of 0.40 and 1.71 for predicting no change", "least_change_taken_as_resolved": "0.8 eV"}}, "failed": {"a barrier's change between two metals on one substrate": "an error of 0.44 eV, against a bar of 0.40 and 0.38 for predicting no change", "work of separation": "an error in a change of 1.04 J/m², against a bar of 0.45 and 0.54 for predicting no change"}}, "known_limit": "Against measurements of liquid metals on crystals with a gap, this method's works of separation did worse than predicting no change. They are those of ideal, clean faces, and can be many times the measured ones, above all on diamond, SiC and nitrides. Our DFT code often warns that a k-mesh, which is shifted off Γ, lacks the crystal's symmetry. For 107 bulk crystals with that warning, the HSE06 gaps were within 0.1 eV of VASP's. Its effect on the slabs is untested.", "warnings": ["The 4f electrons of Pr are held in the core, as for a trivalent atom, by pslibrary's PAW files with an added f projector that was set by agreement with VASP.", "Nothing tests how far the two crystals would react in time, or whether this interface could be grown. Other faces, endings or oxygen contents can give very different values."], "caution": "Some of these results are doubtful; see the notes after them.", "substrate": {"formula": "PbSe", "space_group": "Fm-3m", "lattice_lengths_A": [6.145, 6.145, 6.145], "face": "(110)", "cells_in_the_ending": 1, "outer_planes_before_relaxing": "PbSe, PbSe at 2.2 Å", "on_the_relaxed_bare_face": "each element's outermost atom lies at a depth of 0.0 Å for Se and 0.0 Å for Pb", "hse06_gap_eV": 0.15, "r2scan_rvv10_gap_without_spin_orbit_coupling_eV": 0.57, "spin_orbit_coupling_included": true, "bare_ionisation_energy_eV": 4.62, "bare_electron_affinity_eV": 4.47}, "film": {"formula": "PrPt2", "space_group": "Fd-3m", "lattice_lengths_A": [7.769, 7.769, 7.769], "face": "(110)", "cells_in_the_ending": 1, "outer_planes_before_relaxing": "Pr₂Pt₂, Pt₂ at 1.4 Å, Pr₂Pt₂ at 2.7 Å", "on_the_relaxed_bare_face": "each element's outermost atom lies at a depth of 0.0 Å for Pr and 0.5 Å for Pt", "note": "The lattice lengths are the unstrained crystal's, and the bare levels the strained film's.", "bare_work_function_eV": 2.8}, "fit": "2 cells of PrPt₂(110) on 3 of PbSe(110), with [001] along [1-1-2], in 80.1 Å² and 126 atoms; the film is strained by −3.1% and −3.1% in the plane and +3.9% along its normal", "values": {"electron_barrier_eV": null, "hole_barrier_eV": null, "work_of_separation_J_per_m2": 1.74, "shortest_distance_across_A": 2.76, "interface_dipole_eV": null}, "standard_errors": {"electron_barrier_eV": null, "hole_barrier_eV": null, "interface_dipole_eV": null}, "definitions": {"electron_barrier_eV": "The substrate's conduction edge less the Fermi level.", "hole_barrier_eV": "The Fermi level less the substrate's valence edge.", "work_of_separation_J_per_m2": "The energy to part the interface into two relaxed slabs, with the film still strained.", "shortest_distance_across_A": "The shortest distance between an atom of the substrate and one of the film.", "interface_dipole_eV": "How far joining raises the film's levels against the substrate's, from where a common vacuum level puts them.", "standard_errors": "Rough allowances for tied endings, a field in a slab, charge in r²SCAN's bands or a semimetal's gap on the k-mesh. They aren't statistical, and leave out the method's own error."}, "search": ["the learned potential PET-MAD, with D3's dispersion, relaxed 30 placings of 3 pairs of endings, and has a work of separation of 1.82 J/m² for this one", "PbSe ends, before relaxing and in one cell of its face, in PbSe, PbSe at 2.2 Å", "PrPt₂ ends, before relaxing and in one cell of its face, in Pr₂Pt₂, Pt₂ at 1.4 Å, Pr₂Pt₂ at 2.7 Å", "the potential has no spin, and was given La in place of Pr"], "other_endings": null, "bonding": "shortest distance across 2.76 Å (Pt–Pb, the film's atom first); contacts within 1.17 times their covalent radii and 0.7 Å of both atoms' shortest: Pt–Pb 6.2 per nm² at 2.76–2.98 Å, Pr–Se 10.0 per nm² at 2.85–3.06 Å, Pr–Pb 2.5 per nm² at 3.45–3.46 Å", "structure": {"cell_A": [[4.345, 6.145, 0.0], [-8.69, 6.145, 0.0], [0.0, 0.0, 51.2]], "symbols": "Pb Se Pb Se Pb Se Pb Se Pb Se Pb Se Pb Se Pb Se Pb Se Pb Se Pb Se Pb Se Pb Se Pb Se Pb Se Pb Se Pb Se Pb Se Pb Se Pb Se Pb Se Pb Se Pb Se Pb Se Pb Se Pb Se Pb Se Pb Se Pb Se Pb Se Pb Se Pb Se Pb Se Pt Pt Pr Pr Pt Pt Pt Pt Pr Pr Pt Pt Pt Pt Pr Pr Pt Pt Pt Pt Pr Pr Pt Pt Pt Pt Pr Pr Pt Pt Pt Pt Pr Pr Pt Pt Pt Pt Pr Pr Pt Pt Pt Pt Pr Pr Pt Pt Pt Pt Pr Pr Pt Pt Pt Pt Pr Pr Pt Pt", "substrate_atoms": 66, "positions_from_the_learned_potential_A": [[-4.34, 6.34, 6.63], [-4.35, 9.13, 6.6], [-2.18, 9.23, 8.54], [-2.17, 6.14, 8.56], [-4.34, 6.17, 10.95], [-4.34, 9.18, 10.95], [-2.17, 9.22, 13.03], [-2.17, 6.14, 13.03], [-4.35, 6.14, 15.2], [-4.35, 9.22, 15.2], [-2.17, 9.22, 17.38], [-2.17, 6.14, 17.38], [-4.35, 6.14, 19.55], [-4.35, 9.22, 19.55], [-2.17, 9.22, 21.72], [-2.17, 6.14, 21.72], [-4.4, 6.19, 23.9], [-4.34, 9.19, 24.06], [-2.12, 9.34, 25.94], [-2.06, 6.02, 25.68], [-3.07, 6.8, 28.07], [-5.48, 8.3, 29.3], [0.0, 0.2, 6.63], [-0.0, 2.99, 6.6], [2.17, 3.08, 8.54], [-6.52, 6.14, 8.56], [0.0, 0.03, 10.95], [0.0, 3.04, 10.95], [2.17, 3.07, 13.03], [-6.52, 6.14, 13.03], [0.0, 0.0, 15.2], [0.0, 3.07, 15.2], [2.17, 3.07, 17.38], [-6.52, 6.14, 17.38], [0.0, 0.0, 19.55], [0.0, 3.07, 19.55], [2.17, 3.07, 21.72], [-6.52, 6.14, 21.72], [4.29, 6.15, 24.08], [0.04, 3.04, 24.06], [2.01, 3.23, 26.28], [-6.63, 6.05, 26.16], [-0.96, 1.1, 29.03], [-0.11, 3.9, 28.6], [0.0, 6.34, 6.63], [-0.0, 9.13, 6.6], [-2.18, 3.08, 8.54], [2.17, 6.14, 8.56], [0.0, 6.17, 10.95], [0.0, 9.18, 10.95], [-2.17, 3.07, 13.03], [2.17, 6.14, 13.03], [0.0, 6.14, 15.2], [-4.35, 3.07, 15.2], [-2.17, 3.07, 17.38], [2.17, 6.14, 17.38], [0.0, 6.14, 19.55], [-4.35, 3.07, 19.55], [-2.17, 3.07, 21.72], [2.17, 6.14, 21.72], [0.2, 6.11, 23.92], [-4.34, 3.07, 24.03], [-2.19, 3.18, 26.22], [2.16, 6.09, 26.07], [-0.03, 7.08, 29.35], [-4.19, 4.08, 28.4], [0.12, 2.66, 43.84], [-4.53, 9.92, 44.11], [1.82, 5.08, 44.6], [-6.08, 7.73, 42.96], [4.2, 6.14, 42.75], [2.04, 7.68, 42.76], [-4.55, 9.89, 41.36], [-0.22, 2.19, 41.23], [-7.28, 6.04, 39.94], [2.34, 5.82, 40.31], [-0.24, 4.49, 39.88], [1.96, 2.94, 39.88], [-0.21, 2.2, 38.5], [-4.55, 9.88, 38.5], [1.44, 4.53, 37.07], [-6.2, 7.55, 37.07], [4.14, 6.04, 37.07], [1.97, 7.58, 37.07], [-4.58, 9.89, 35.7], [-0.21, 2.19, 35.65], [-7.11, 6.33, 33.85], [2.39, 6.01, 34.11], [-0.22, 4.51, 34.17], [1.94, 3.01, 34.23], [-0.3, 2.28, 32.66], [-4.59, 9.97, 32.91], [1.66, 3.96, 31.13], [-6.61, 5.63, 29.18], [4.22, 6.0, 31.37], [1.88, 7.36, 31.42], [-4.23, 5.74, 43.84], [-0.18, 6.84, 44.11], [-2.52, 8.15, 44.6], [-1.73, 4.66, 42.96], [-0.14, 9.21, 42.75], [-2.31, 10.75, 42.76], [-0.2, 6.82, 41.36], [-4.56, 5.26, 41.23], [-2.93, 2.97, 39.94], [-2.0, 8.89, 40.31], [-4.59, 7.57, 39.88], [-2.38, 6.01, 39.88], [-4.55, 5.27, 38.5], [-0.21, 6.81, 38.5], [-2.91, 7.6, 37.07], [-1.86, 4.48, 37.07], [-0.21, 9.11, 37.07], [-2.38, 10.65, 37.07], [-0.19, 6.8, 35.66], [-4.53, 5.3, 35.66], [-2.82, 3.08, 34.14], [-1.83, 9.06, 34.29], [-4.51, 7.61, 34.25], [-2.34, 6.08, 34.17], [-4.42, 5.27, 32.7], [-0.5, 6.28, 32.19], [-3.4, 7.72, 31.37], [-2.21, 4.19, 30.73], [-0.33, 8.91, 31.73], [-2.36, 10.55, 31.64]], "relaxed_positions_A": [[-4.34, 6.34, 6.63], [-4.35, 9.13, 6.6], [-2.18, 9.23, 8.54], [-2.17, 6.14, 8.56], [-4.34, 6.17, 10.95], [-4.34, 9.18, 10.95], [-2.17, 9.22, 13.03], [-2.17, 6.14, 13.03], [-4.35, 6.14, 15.2], [-4.35, 9.22, 15.2], [-2.17, 9.22, 17.38], [-2.17, 6.14, 17.38], [-4.35, 6.14, 19.55], [-4.35, 9.22, 19.55], [-2.17, 9.22, 21.72], [-2.17, 6.14, 21.72], [-4.38, 6.18, 23.91], [-4.34, 9.19, 24.06], [-2.09, 9.31, 25.92], [-2.05, 6.01, 25.69], [-3.12, 6.85, 28.08], [-5.54, 8.32, 29.39], [0.0, 0.2, 6.63], [-0.0, 2.99, 6.6], [2.17, 3.08, 8.54], [-6.52, 6.14, 8.56], [0.0, 0.03, 10.95], [0.0, 3.04, 10.95], [2.17, 3.07, 13.03], [-6.52, 6.14, 13.03], [0.0, 0.0, 15.2], [0.0, 3.07, 15.2], [2.17, 3.07, 17.38], [-6.52, 6.14, 17.38], [0.0, 0.0, 19.55], [0.0, 3.07, 19.55], [2.17, 3.07, 21.72], [-6.52, 6.14, 21.72], [4.3, 6.15, 24.08], [0.05, 3.04, 24.06], [2.04, 3.23, 26.24], [-6.6, 6.06, 26.13], [-0.97, 1.14, 29.05], [-0.09, 3.98, 28.59], [0.0, 6.34, 6.63], [-0.0, 9.13, 6.6], [-2.18, 3.08, 8.54], [2.17, 6.14, 8.56], [0.0, 6.17, 10.95], [0.0, 9.18, 10.95], [-2.17, 3.07, 13.03], [2.17, 6.14, 13.03], [0.0, 6.14, 15.2], [-4.35, 3.07, 15.2], [-2.17, 3.07, 17.38], [2.17, 6.14, 17.38], [0.0, 6.14, 19.55], [-4.35, 3.07, 19.55], [-2.17, 3.07, 21.72], [2.17, 6.14, 21.72], [0.2, 6.12, 23.94], [-4.32, 3.04, 23.99], [-2.19, 3.17, 26.22], [2.2, 6.08, 26.1], [-0.11, 7.06, 29.35], [-4.17, 4.09, 28.39], [0.08, 2.69, 43.73], [-4.57, 9.94, 44.0], [1.78, 5.1, 44.5], [-6.12, 7.76, 42.85], [4.16, 6.16, 42.65], [2.0, 7.7, 42.65], [-4.59, 9.92, 41.26], [-0.26, 2.21, 41.12], [-7.32, 6.06, 39.84], [2.3, 5.84, 40.21], [-0.28, 4.52, 39.77], [1.92, 2.96, 39.77], [-0.25, 2.22, 38.39], [-4.59, 9.91, 38.39], [1.4, 4.55, 36.96], [-6.24, 7.57, 36.97], [4.1, 6.06, 36.97], [1.93, 7.6, 36.96], [-4.63, 9.89, 35.66], [-0.23, 2.22, 35.59], [-7.17, 6.32, 33.83], [2.35, 6.07, 34.04], [-0.27, 4.53, 34.13], [1.91, 3.05, 34.16], [-0.36, 2.26, 32.66], [-4.58, 10.02, 32.94], [1.6, 3.99, 31.15], [-6.59, 5.69, 29.12], [4.18, 5.98, 31.34], [1.81, 7.33, 31.39], [-4.27, 5.76, 43.73], [-0.22, 6.87, 44.0], [-2.56, 8.17, 44.5], [-1.77, 4.68, 42.85], [-0.18, 9.24, 42.65], [-2.35, 10.77, 42.65], [-0.24, 6.85, 41.26], [-4.6, 5.29, 41.12], [-2.97, 2.99, 39.84], [-2.04, 8.92, 40.21], [-4.63, 7.59, 39.77], [-2.42, 6.04, 39.77], [-4.59, 5.3, 38.39], [-0.25, 6.83, 38.39], [-2.94, 7.63, 36.96], [-1.9, 4.5, 36.97], [-0.25, 9.14, 36.97], [-2.42, 10.67, 36.96], [-0.24, 6.82, 35.59], [-4.56, 5.33, 35.6], [-2.88, 3.08, 34.05], [-1.86, 9.1, 34.25], [-4.56, 7.63, 34.18], [-2.4, 6.09, 34.12], [-4.51, 5.23, 32.7], [-0.59, 6.26, 32.15], [-3.43, 7.7, 31.4], [-2.23, 4.17, 30.66], [-0.39, 8.89, 31.68], [-2.41, 10.54, 31.58]], "largest_force_eV_per_A": 0.023}, "notes_on_the_results": {"warnings": ["Spin–orbit coupling may close or invert PbSe's gap, so its edges may be out by a few tenths of an eV.", "The Fermi level has reached r²SCAN's own conduction band, whose carriers hold it back, so the barriers are less sure. The edges are read just behind the relaxed atoms.", "The joined cell has rearranged, moving an atom of Se in PbSe by 1.9 Å and an atom of Pr in PrPt₂ by 2.9 Å, and another search could end elsewhere.", "The crystals have begun to react or mix, and the values include that. These atoms have lost at least half of their shortest bonds to their own crystal, and are bonded to the other: 1 Se of PbSe (from Pb to Pr), 2 Pb of PbSe (from Se to Pt) and 1 Pr of PrPt₂ (from Pt to Se).", "The comparison with measurements had no search of the whole zone, and took every spin–orbit shift from r²SCAN, so it doesn't test how the edges of PbSe are found here."], "why_null": "Values of electron_barrier_eV, hole_barrier_eV, interface_dipole_eV and other_endings that aren't known to be sound are left out."}, "run_times": ["structure search with the learned potential PET-MAD and D3 (126 atoms): 373 s on 16 vCPUs (AMD EPYC).", "r²SCAN+rVV10 potentials and edges of a bulk crystal in our DFT code (2 atoms): 4 s on 16 vCPUs (AMD EPYC).", "HSE06 band edges of a bulk crystal in our DFT code (2 atoms): 6 s on 16 vCPUs (AMD EPYC).", "r²SCAN+rVV10 relaxation of a slab in our DFT code, 7 runs (60 to 126 atoms): 43 to 465 s each on 16 vCPUs (AMD EPYC, Intel Xeon).", "r²SCAN+rVV10 single point of a slab in our DFT code, 6 runs (60 to 126 atoms): 72 to 1,606 s each on 16 vCPUs (Intel Xeon).", "r²SCAN+rVV10 single point of a slab in our DFT code (60 atoms): 414 s on 16 vCPUs (Intel Xeon).", "HSE06 band edges of PbSe, at listed points and over the zone, in our DFT code (2 atoms): 9 s on 16 vCPUs (Intel Xeon).", "HSE06 band edges of PbSe over the zone, without and with spin–orbit coupling, each started from r²SCAN, in our DFT code (2 atoms): 41 s on 16 vCPUs (Intel Xeon)."]}